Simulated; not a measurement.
{"material": "I-42d MgSiAs₂(001) on Fm-3m NdN(100)", "family": "junctions of semiconductors and insulators", "design": {"substrate": "NdN", "film": "MgSiAs2", "fit": 1}, "method": "One abrupt interface between two stoichiometric slabs in vacuum, at 0 K, with the film strained to the substrate. Indices are on the axes of each space group's standard setting. Each crystal was relaxed beforehand in r²SCAN+rVV10 in VASP. The learned potential PET-MAD ranked its faces and endings, and with D3 chose the arrangement, and but for magnetic metals and some other magnets set the film's thinning and inner displacements and each slab's far face, which DFT holds as they are. r²SCAN+rVV10 in our DFT code (PAW, 480 eV, dipole correction) relaxed up to 6 Å on each side of the interface, and the same atoms of each slab alone, for up to three pairs of endings. The values are those of the pair with the highest work of separation less the cost of its two cuts, which is the potential's less what the bare slabs gain in DFT. Band edges are those of the unstrained bulk crystals in HSE06, plus any spin–orbit shift from r²SCAN in VASP, lined up by the atoms' potentials in each slab's middle, and followed to the interface along any field there.", "check_against_measurements": {"summary": "The valence offsets were compared with published measurements on 103 pairs, whatever face was measured, and the conduction offsets on 40, many of them derived from measured gaps. They were 0.91 and 0.93 eV off (root mean square). Half of the valence offsets were within 0.38 eV, but 19 missed by over 1 eV, and the worst by 3.9 eV. Sorted afterwards, those with a face that is said to be made neutral by a partly filled plane, or with a warning of a field, did no better than predicting no change, and those with a gap of over 6 eV were about 1.2 eV off. The work and the dipole are unchecked. About a fifth of the library was added after this comparison: most of its magnets, ordered alloys and semimetals, every crystal of over 24 atoms, and those with Pr, Nd or a noble gas.", "properties": {"valence offset": {"bar": "missed, with a mean error in a change of 0.92 eV, against a bar of 0.35 and 1.76 for predicting no change", "least_change_taken_as_resolved": "0.95 eV"}, "conduction offset": {"bar": "missed, with a mean error in a change of 0.70 eV, against a bar of 0.35 and 1.42 for predicting no change", "least_change_taken_as_resolved": "0.95 eV"}}}, "known_limit": "Our DFT code often warns that a k-mesh, which is shifted off Γ, lacks the crystal's symmetry. For 107 bulk crystals with that warning, the HSE06 gaps were within 0.1 eV of VASP's. Its effect on the slabs is untested.", "warnings": ["The 4f electrons of Nd are held in the core, as for a trivalent atom, by pslibrary's PAW files with an added f projector that was set by agreement with VASP.", "In real NdN, 4f levels can lie inside this gap, which may then be narrower, and neither code has them.", "Nothing tests how far the two crystals would react in time, or whether this interface could be grown. Other faces, endings or oxygen contents can give very different values."], "caution": "Some of these results are doubtful; see the notes after them.", "substrate": {"formula": "NdN", "space_group": "Fm-3m", "lattice_lengths_A": [5.144, 5.144, 5.144], "face": "(100)", "cells_in_the_ending": 1, "outer_planes_before_relaxing": "NdN, NdN at 2.6 Å", "on_the_relaxed_bare_face": "each element's outermost atom lies at a depth of 0.0 Å for Nd and 0.1 Å for N", "hse06_gap_eV": 0.5, "r2scan_rvv10_gap_without_spin_orbit_coupling_eV": 0.09, "spin_orbit_coupling_included": true, "bare_ionisation_energy_eV": 3.58, "bare_electron_affinity_eV": 3.09}, "film": {"formula": "MgSiAs2", "space_group": "I-42d", "lattice_lengths_A": [5.901, 5.901, 10.67], "face": "(001)", "cells_in_the_ending": 1, "outer_planes_before_relaxing": "As, MgSi at 1.3 Å, As₂ at 2.7 Å (the cut goes through a plane of As₂, and leaves it partly filled, with As)", "on_the_relaxed_bare_face": "each element's outermost atom lies at a depth of 0.0 Å for As, 1.2 Å for Mg and 1.7 Å for Si", "note": "The lattice lengths are the unstrained crystal's, and the bare levels the strained film's.", "hse06_gap_eV": 1.76, "r2scan_rvv10_gap_without_spin_orbit_coupling_eV": 1.47, "spin_orbit_coupling_included": true, "bare_ionisation_energy_eV": 5.21, "bare_electron_affinity_eV": 3.46}, "fit": "2 cells of MgSiAs₂(001) on 5 of NdN(100), with [110] along [01-3], in 66.2 Å² and 162 atoms; the film is strained by −2.5% and −2.5% in the plane and +3.4% along its normal", "values": {"valence_offset_eV": 0.25, "conduction_offset_eV": 1.51, "work_of_separation_J_per_m2": 1.38, "shortest_distance_across_A": 1.93, "interface_dipole_eV": 1.88, "alignment": "staggered (type II), with the lower conduction edge in NdN and the higher valence edge in MgSiAs₂"}, "standard_errors": {"valence_offset_eV": 0.2, "conduction_offset_eV": 0.2, "interface_dipole_eV": 0.2}, "definitions": {"valence_offset_eV": "The film's valence edge less the substrate's.", "conduction_offset_eV": "The film's conduction edge less the substrate's.", "work_of_separation_J_per_m2": "The energy to part the interface into two relaxed slabs, with the film still strained.", "shortest_distance_across_A": "The shortest distance between an atom of the substrate and one of the film.", "interface_dipole_eV": "How far joining raises the film's levels against the substrate's, from where a common vacuum level puts them.", "standard_errors": "Rough allowances for tied endings, a field in a slab, charge in r²SCAN's bands or a semimetal's gap on the k-mesh. They aren't statistical, and leave out the method's own error."}, "search": ["the learned potential PET-MAD, with D3's dispersion, relaxed 32 placings, and has a work of separation of 1.36 J/m² for this one", "NdN ends, before relaxing and in one cell of its face, in NdN, NdN at 2.6 Å", "MgSiAs₂ ends, before relaxing and in one cell of its face, in As, MgSi at 1.3 Å, As₂ at 2.7 Å (the cut goes through a plane of As₂, and leaves it partly filled, with As)", "the potential has no spin, and was given La in place of Nd"], "other_endings": [], "bonding": "shortest distance across 1.93 Å (As–N, the film's atom first); contacts within 1.17 times their covalent radii and 0.7 Å of both atoms' shortest: As–N 3.0 per nm² at 1.93–1.94 Å, Mg–N 1.5 per nm² at 2.21 Å, Si–Nd 3.0 per nm² at 3.08–3.11 Å, Mg–Nd 1.5 per nm² at 3.34 Å", "structure": {"cell_A": [[3.638, 7.275, 0.0], [-7.275, 3.638, 0.0], [0.0, 0.0, 60.48]], "symbols": "Nd N Nd N Nd N Nd N Nd N Nd N Nd N Nd N Nd N Nd N Nd N Nd N Nd N Nd N Nd N Nd N Nd N Nd N Nd N Nd N Nd N Nd N Nd N Nd N Nd N Nd N Nd N Nd N Nd N Nd N Nd N Nd N Nd N Nd N Nd N Nd N Nd N Nd N Nd N Nd N Nd N Nd N Nd N Nd N Nd N As Mg Si As As Mg Si As As Mg Si As As Mg Si As As Mg Si As As Mg Si As As Mg Si As As Mg Si As As Mg Si As As Mg Si As As Mg Si As As Mg Si As As Mg Si As As Mg Si As As Mg Si As As Mg Si As As Mg Si As As Mg Si As", "substrate_atoms": 90, "positions_from_the_learned_potential_A": [[-3.64, 3.64, 6.65], [-1.82, 5.45, 6.77], [-1.82, 5.46, 9.25], [-3.64, 3.64, 9.14], [-3.64, 3.64, 11.91], [-1.82, 5.46, 11.91], [-1.82, 5.46, 14.48], [-3.64, 3.64, 14.48], [-3.64, 3.64, 17.05], [-1.82, 5.46, 17.05], [-1.82, 5.46, 19.62], [-3.64, 3.64, 19.62], [-3.64, 3.64, 22.2], [-1.82, 5.46, 22.2], [-1.8, 5.44, 24.84], [-3.63, 3.66, 24.98], [-3.61, 3.66, 27.52], [-1.83, 5.47, 27.74], [-3.64, 7.28, 6.65], [-1.82, 9.09, 6.77], [-1.82, 9.09, 9.25], [-3.64, 7.28, 9.14], [-3.64, 7.28, 11.91], [-1.82, 9.09, 11.91], [-1.82, 9.09, 14.48], [-3.64, 7.28, 14.48], [-3.64, 7.28, 17.05], [-1.82, 9.09, 17.05], [-1.82, 9.09, 19.62], [-3.64, 7.28, 19.62], [-3.64, 7.28, 22.2], [-1.82, 9.09, 22.2], [-1.82, 9.1, 24.83], [-3.61, 7.27, 24.9], [-3.65, 7.2, 27.43], [-1.8, 9.17, 27.31], [-7.27, 3.64, 6.65], [-5.46, 5.45, 6.77], [-5.46, 5.46, 9.25], [-0.0, 0.0, 9.14], [0.0, 0.0, 11.91], [-5.46, 5.46, 11.91], [-5.46, 5.46, 14.48], [-7.28, 3.64, 14.48], [-7.28, 3.64, 17.05], [-5.46, 5.46, 17.05], [-5.46, 5.46, 19.62], [0.0, 0.0, 19.62], [-7.28, 3.64, 22.2], [-5.46, 5.46, 22.2], [-5.46, 5.46, 24.83], [-3.64, 10.89, 24.94], [0.01, 0.11, 27.45], [-5.48, 5.44, 27.26], [0.0, 3.64, 6.65], [1.82, 5.45, 6.77], [1.82, 5.46, 9.25], [-0.0, 3.64, 9.14], [0.0, 3.64, 11.91], [1.82, 5.46, 11.91], [1.82, 5.46, 14.48], [0.0, 3.64, 14.48], [0.0, 3.64, 17.05], [1.82, 5.46, 17.05], [1.82, 5.46, 19.62], [0.0, 3.64, 19.62], [0.0, 3.64, 22.2], [1.82, 5.46, 22.2], [1.81, 5.44, 24.84], [-0.02, 3.67, 24.96], [-0.04, 3.53, 27.58], [1.81, 5.4, 27.31], [0.0, 7.28, 6.65], [-1.82, 1.81, 6.77], [-1.82, 1.82, 9.25], [-0.0, 7.28, 9.14], [0.0, 7.28, 11.91], [-1.82, 1.82, 11.91], [-1.82, 1.82, 14.48], [0.0, 7.28, 14.48], [0.0, 7.28, 17.05], [-1.82, 1.82, 17.05], [-1.82, 1.82, 19.62], [0.0, 7.28, 19.62], [0.0, 7.28, 22.2], [-1.82, 1.82, 22.2], [-1.83, 1.83, 24.83], [-0.02, 7.26, 24.95], [0.03, 7.29, 27.51], [-1.8, 1.85, 27.24], [-3.79, 8.2, 53.83], [-1.87, 4.92, 52.47], [-4.92, 7.48, 52.09], [-3.6, 6.02, 50.89], [0.36, 4.47, 51.03], [-2.44, 7.97, 49.61], [-4.36, 4.3, 49.48], [-6.11, 5.03, 48.13], [-4.37, 9.0, 48.18], [-5.26, 7.02, 46.78], [-1.62, 5.21, 46.78], [0.01, 4.23, 45.4], [-3.26, 6.18, 45.4], [-4.35, 4.3, 44.02], [-2.53, 7.93, 44.02], [-4.29, 8.66, 42.64], [-6.23, 5.39, 42.64], [-1.62, 5.2, 41.26], [-5.26, 7.02, 41.26], [-3.62, 6.05, 39.88], [0.38, 4.36, 39.88], [-2.53, 7.93, 38.5], [-4.35, 4.3, 38.51], [-6.11, 5.02, 37.12], [-4.41, 9.03, 37.12], [-5.26, 7.02, 35.74], [-1.62, 5.21, 35.75], [-0.02, 4.18, 34.4], [-3.26, 6.12, 34.4], [-4.48, 4.41, 32.8], [-2.44, 7.9, 33.17], [-4.42, 8.4, 32.12], [0.85, 1.83, 31.24], [-2.01, 5.68, 29.87], [-4.68, 6.88, 30.34], [1.75, 5.39, 29.22], [-1.97, 2.74, 53.83], [-3.69, 10.37, 52.47], [-3.1, 2.02, 52.09], [1.86, 7.84, 50.89], [-5.1, 2.65, 51.03], [-0.62, 2.51, 49.61], [1.09, 6.11, 49.48], [-0.65, 6.85, 48.13], [-2.55, 3.54, 48.18], [0.2, 8.84, 46.78], [-3.44, 10.66, 46.78], [-1.81, 9.69, 45.4], [-1.44, 0.72, 45.4], [1.11, 6.11, 44.02], [-0.71, 2.48, 44.02], [-2.47, 3.2, 42.64], [-0.78, 7.21, 42.64], [-3.44, 10.66, 41.26], [0.2, 8.84, 41.26], [1.83, 7.87, 39.88], [-5.07, 2.54, 39.88], [-0.71, 2.48, 38.5], [1.11, 6.12, 38.51], [-0.65, 6.84, 37.12], [-2.6, 3.57, 37.12], [0.2, 8.84, 35.74], [-3.44, 10.66, 35.75], [-1.75, 9.78, 34.37], [-1.4, 0.81, 34.3], [1.0, 6.15, 33.21], [-0.77, 2.61, 32.82], [-2.54, 3.4, 31.37], [-0.77, 7.14, 31.71], [-3.68, 10.38, 30.71], [0.39, 8.66, 30.29], [-1.85, 9.04, 29.23]], "relaxed_positions_A": [[-3.64, 3.64, 6.65], [-1.82, 5.45, 6.77], [-1.82, 5.46, 9.25], [-3.64, 3.64, 9.14], [-3.64, 3.64, 11.91], [-1.82, 5.46, 11.91], [-1.82, 5.46, 14.48], [-3.64, 3.64, 14.48], [-3.64, 3.64, 17.05], [-1.82, 5.46, 17.05], [-1.82, 5.46, 19.62], [-3.64, 3.64, 19.62], [-3.64, 3.64, 22.2], [-1.82, 5.46, 22.2], [-1.8, 5.47, 24.79], [-3.62, 3.66, 24.83], [-3.63, 3.66, 27.35], [-1.87, 5.46, 27.49], [-3.64, 7.28, 6.65], [-1.82, 9.09, 6.77], [-1.82, 9.09, 9.25], [-3.64, 7.28, 9.14], [-3.64, 7.28, 11.91], [-1.82, 9.09, 11.91], [-1.82, 9.09, 14.48], [-3.64, 7.28, 14.48], [-3.64, 7.28, 17.05], [-1.82, 9.09, 17.05], [-1.82, 9.09, 19.62], [-3.64, 7.28, 19.62], [-3.64, 7.28, 22.2], [-1.82, 9.09, 22.2], [-1.83, 9.09, 24.77], [-3.62, 7.26, 24.78], [-3.68, 7.23, 27.34], [-1.79, 9.14, 27.15], [-7.27, 3.64, 6.65], [-5.46, 5.45, 6.77], [-5.46, 5.46, 9.25], [-0.0, 0.0, 9.14], [0.0, 0.0, 11.91], [-5.46, 5.46, 11.91], [-5.46, 5.46, 14.48], [-7.28, 3.64, 14.48], [-7.28, 3.64, 17.05], [-5.46, 5.46, 17.05], [-5.46, 5.46, 19.62], [0.0, 0.0, 19.62], [-7.28, 3.64, 22.2], [-5.46, 5.46, 22.2], [-5.44, 5.46, 24.75], [-3.63, 10.9, 24.79], [0.01, 0.1, 27.27], [-5.5, 5.45, 27.14], [0.0, 3.64, 6.65], [1.82, 5.45, 6.77], [1.82, 5.46, 9.25], [-0.0, 3.64, 9.14], [0.0, 3.64, 11.91], [1.82, 5.46, 11.91], [1.82, 5.46, 14.48], [0.0, 3.64, 14.48], [0.0, 3.64, 17.05], [1.82, 5.46, 17.05], [1.82, 5.46, 19.62], [0.0, 3.64, 19.62], [0.0, 3.64, 22.2], [1.82, 5.46, 22.2], [1.81, 5.45, 24.77], [-0.02, 3.67, 24.81], [-0.03, 3.55, 27.36], [1.81, 5.43, 27.15], [0.0, 7.28, 6.65], [-1.82, 1.81, 6.77], [-1.82, 1.82, 9.25], [-0.0, 7.28, 9.14], [0.0, 7.28, 11.91], [-1.82, 1.82, 11.91], [-1.82, 1.82, 14.48], [0.0, 7.28, 14.48], [0.0, 7.28, 17.05], [-1.82, 1.82, 17.05], [-1.82, 1.82, 19.62], [0.0, 7.28, 19.62], [0.0, 7.28, 22.2], [-1.82, 1.82, 22.2], [-1.83, 1.84, 24.75], [-0.01, 7.26, 24.8], [0.05, 7.32, 27.35], [-1.79, 1.85, 27.12], [-3.79, 8.16, 53.76], [-1.87, 4.88, 52.4], [-4.92, 7.44, 52.02], [-3.6, 5.98, 50.81], [0.35, 4.43, 50.96], [-2.44, 7.93, 49.54], [-4.36, 4.26, 49.41], [-6.11, 5.0, 48.06], [-4.37, 8.96, 48.11], [-5.26, 6.99, 46.71], [-1.62, 5.17, 46.71], [0.01, 4.2, 45.33], [-3.26, 6.14, 45.33], [-4.35, 4.26, 43.95], [-2.53, 7.9, 43.95], [-4.29, 8.62, 42.57], [-6.23, 5.36, 42.57], [-1.62, 5.17, 41.19], [-5.26, 6.99, 41.19], [-3.63, 6.01, 39.81], [0.38, 4.32, 39.81], [-2.53, 7.9, 38.43], [-4.35, 4.26, 38.43], [-6.11, 4.98, 37.05], [-4.42, 8.99, 37.05], [-5.26, 6.99, 35.67], [-1.62, 5.17, 35.67], [-0.01, 4.16, 34.32], [-3.27, 6.09, 34.33], [-4.42, 4.33, 32.75], [-2.45, 7.87, 33.06], [-4.39, 8.42, 31.96], [0.94, 1.78, 31.25], [-1.98, 5.64, 29.7], [-4.7, 6.85, 30.22], [1.69, 5.38, 29.08], [-1.97, 2.7, 53.76], [-3.69, 10.34, 52.4], [-3.1, 1.99, 52.02], [1.86, 7.8, 50.81], [-5.1, 2.61, 50.96], [-0.62, 2.47, 49.54], [1.09, 6.08, 49.41], [-0.65, 6.82, 48.06], [-2.56, 3.51, 48.11], [0.2, 8.81, 46.71], [-3.44, 10.62, 46.71], [-1.81, 9.65, 45.33], [-1.44, 0.68, 45.33], [1.1, 6.08, 43.95], [-0.71, 2.44, 43.95], [-2.47, 3.16, 42.57], [-0.78, 7.17, 42.57], [-3.44, 10.62, 41.19], [0.2, 8.81, 41.19], [1.83, 7.83, 39.81], [-5.08, 2.5, 39.81], [-0.71, 2.44, 38.43], [1.1, 6.08, 38.43], [-0.65, 6.8, 37.05], [-2.6, 3.54, 37.05], [0.2, 8.81, 35.67], [-3.44, 10.62, 35.67], [-1.75, 9.72, 34.29], [-1.42, 0.78, 34.22], [1.01, 6.11, 33.08], [-0.77, 2.57, 32.74], [-2.51, 3.36, 31.24], [-0.8, 7.1, 31.58], [-3.69, 10.4, 30.55], [0.39, 8.6, 30.17], [-1.85, 9.03, 29.08]], "largest_force_eV_per_A": 0.052}, "notes_on_the_results": {"warnings": ["MgSiAs₂'s bare levels, and so the dipole, are those of its partly filled plane, and may be far from a real surface's. So may the line-up, where the crystals hardly bond.", "In r²SCAN's narrower gaps the two crystals' bands overlap, so charge that passes between them may make the offsets too small.", "The joined cell has rearranged, moving an atom of As in MgSiAs₂ by 1.7 Å, and another search could end elsewhere.", "Alone, the slab of MgSiAs₂ has rearranged, moving an atom of As by 2.0 Å. Its bare levels are that slab's, and the work is measured against it."]}, "run_times": ["structure search with the learned potential PET-MAD and D3 (162 atoms): 296 s on 16 vCPUs (AMD EPYC).", "r²SCAN+rVV10 potentials and edges of a bulk crystal in our DFT code, 2 runs (2 to 8 atoms): 6 to 14 s each on 16 vCPUs (Intel Xeon).", "HSE06 band edges of a bulk crystal in our DFT code (2 atoms): 11 s on 16 vCPUs (Intel Xeon).", "HSE06 band edges of a bulk crystal in our DFT code (8 atoms): 16 s on 16 vCPUs (AMD EPYC).", "r²SCAN+rVV10 relaxation of a slab in our DFT code, 3 runs (72 to 162 atoms): 72 to 1,435 s each on 16 vCPUs (Intel Xeon).", "r²SCAN+rVV10 single point of a slab in our DFT code, 3 runs (72 to 162 atoms): 100 to 792 s each on 16 vCPUs (AMD EPYC, Intel Xeon)."]}